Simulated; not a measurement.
{"formula": "CaLaNi2As2", "space_group": "P-3m1", "property": "orbital make-up of the electronic states", "method": {"name": "r²SCAN, with Löwdin's projections of the states", "program": "our DFT code", "known_error": "In our tests on 61 crystals, our DFT code and VASP agreed within 0.05 eV on a centre and 1 point on a share nine times in ten, but another choice of orbitals often changes a share by 10 to 60% of itself, and typically moves a centre by 0.1 eV, or by 0.3 for an early metal's d and 0.7 for a metal's p."}, "notes": ["Our DFT code projects the states on free atoms' orbitals, made orthogonal by Löwdin's method, and our own script averages over energy, so counts and shares are approximate.", "A shell's centre is the mean energy of the middle 80% of its filled states, over all its element's atoms, and its marks are the means around their 10% and 90% points. Its count includes its share of the bonds, so a formally empty shell has one too.", "Energies are from the Fermi level, and states are counted down to −12 eV, or −17 for La 5d, As 4s and As 4p. A shell may have gaps between its marks, so its centre is a mean and needn't be a level. Weight in a distant band can pull a mark far out, and the centre too.", "Densities of states are of both spins, and are converged to about 5%, except beside narrow peaks and in dips. Those at the Fermi level are averaged over about 0.1 eV, so beside a steep edge they take in its tail.", "The rest of the states lies in shells that aren't named, such as most elements' outer s, or in no orbital, as between the atoms. Most metals' empty p shells aren't projected on, so their neighbours' counts and shares take in part of that weight.", "The empty d shell of Ca is projected on for the shares, and not for the counts.", "The d shells of Ca and La are wide enough to take in part of the neighbours' states, so their weight in the filled states and at the Fermi level can be too high.", "The f shell of La is empty in the free atom, so its count is mixed in from other states, and its weight in the filled states and at the Fermi level depends much on the projection."], "values": {"filled_shells": {"La 5d": {"electrons_per_atom": 2.1, "centre_eV": null, "lower_mark_eV": null, "upper_mark_eV": -0.6}, "La 4f": {"electrons_per_atom": 0.2, "centre_eV": -1.61, "lower_mark_eV": -4.6, "upper_mark_eV": -0.3}, "Ni 3d": {"electrons_per_atom": 9.0, "centre_eV": -1.5, "lower_mark_eV": -3.1, "upper_mark_eV": -0.6}, "As 4s": {"electrons_per_atom": 1.6, "centre_eV": -11.1, "lower_mark_eV": -11.5, "upper_mark_eV": -9.0}, "As 4p": {"electrons_per_atom": 4.2, "centre_eV": -3.2, "lower_mark_eV": -4.9, "upper_mark_eV": -0.6}}, "states_at_the_fermi_level_per_eV_per_atom": 0.29, "mean_states_per_eV_per_atom_in_ranges_from_the_fermi_level": {"−1.5 to 0 eV": 1.45, "−0.3 to 0 eV": 0.61, "0 to 0.3 eV": 0.31, "0 to 1.5 eV": 0.37}, "shares_at_the_fermi_level_percent": {"Ni 3d": 48, "As 4p": 26, "La 5d": 10, "Ca 3d": 6, "La 4f": 3, "As 4s": 1, "the rest": 7}, "states_at_the_fermi_level_per_eV_per_atom_of_its_element": {"Ca 3d": 0.096, "La 5d": 0.18, "La 4f": 0.043, "Ni 3d": 0.41, "As 4s": 0.009, "As 4p": 0.22}}, "structure": {"cell": {"a": 4.075, "c": 8.296}, "sites": [["Ca", "1a", 0, 0, 0], ["La", "1b", 0, 0, 0.5], ["Ni", "2d", "1/3", "2/3", 0.2517], ["As", "2d", "1/3", "2/3", 0.7572]], "relaxed_in": "r²SCAN", "starting_structure": "a guess, made by putting other elements into a structure that a learned potential had relaxed, and scaling its cell"}, "ground_state": {"method": "r²SCAN", "program": "our DFT code", "energy_above_hull_meV_per_atom": 14, "magnetic_order": "none"}, "notes_on_the_results": {"notes": ["Part of La 5d lies far down, among the s bands, which pull its lower mark down to −8.5 eV, and can pull its centre too, which comes out at −2.67 eV, so neither is given as a value.", "Within 1.5 eV of the Fermi level the density of states, per eV and atom and averaged over about 0.1 eV, is highest (3.72) at the lower end of that range. Within 1.5 eV of the Fermi level it is lowest (0.24) at +1.15 eV."]}, "run_times": {"this_property": ["Our DFT code, r²SCAN single point with density of states, 2 runs (6 atoms, 500 k-points, 2,888-point k-mesh for the density of states): 13 to 14 s each on 16 vCPUs (AMD EPYC).", "Of these, the runs added for the analysis of the shells (methods run: r²SCAN) used 3.5 vCPU-minutes.", "Of these, the runs added for the analysis of the Fermi level (methods run: r²SCAN) used 3.7 vCPU-minutes.", "A calculation may also rest on runs that weren't added for it."]}}